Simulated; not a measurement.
{"reaction": "Mo(CH3)2F4 + Al(CH3)3 → Mo(CH3)3F3 + Al(CH3)2F", "what": "Exchange of ligands in the gas: F on Mo changes places with CH3 on the Al of Al(CH3)3.", "about": "One reaction of two uncharged molecules in the gas. The first is a precursor for atomic layer or chemical vapour deposition, a fragment of one or the product of its earlier exchanges, and the other a co-reactant, etchant, by-product or radical that it may meet. Such reactions run where doses overlap, and are only analogues of those on a surface. The reaction was listed by rule, so the same pair may react faster in another way, and its molecules may never have been made. Each is taken as a monomer, though some, such as BH3 and many of Al's, dimerise. Formulas show which atoms are joined, and no multiple bonds.", "method": {"program": "PySCF 2.15.1, in Gaussian basis sets with density fitting. Elements beyond Kr have scalar-relativistic core potentials, and lighter ones no relativity.", "search": "The learned potential OrbMol-v2 searched each molecule's shapes, conformers and spins. It sought the path from random guesses with the bonds half made, and by drawing the free molecules together, and followed each saddle down on both sides. Isomers of one complex are taken to interconvert freely.", "structures": "The lowest few forms of each molecule and the lowest path's saddles were relaxed in ωB97X-D3(BJ), in def2-TZVP with def2-SVP on C and H. So were that path's intermediates, and the reactants' complex and the deepest one where the potential binds them by over 34 kJ/mol, in one whole spin. That functional also gave the harmonic vibrations (by finite differences), the dipoles, the Mayer bond orders and the Hirshfeld charges, whose free atoms are spherical, spin-restricted Hartree–Fock ones.", "energies": "Single points on those structures in def2-TZVPD, with no counterpoise correction. ωB97M-V is the main method, and each molecule has the spin that is lowest in it. Open shells are unrestricted, and so is a singlet saddle, pair's complex or molecule with a partly filled d shell, where ωB97X-D3(BJ) finds that lower. Those states were tested for stability only in that functional, from which the others start. The d⁰ molecules of Cr, Ru and Os were tested too, unless a doubt says otherwise, but are taken as open shells only where all four functionals prefer that by 8 kJ/mol or more, since exact exchange favours it. Other singlet molecules are restricted and untested. r²SCAN has no exact exchange, and usually puts barriers too low. Spin–orbit coupling is left out, but for the levels of free O, OH and halogen atoms, which are from separate first-order PBE0 runs in our DFT code.", "CCSD(T)": "On restricted Hartree–Fock orbitals with a frozen core, in def2-TZVPP, plus MP2's change on going to def2-QZVPP. It isn't extrapolated to a complete basis. Transition metals' outer s and p shells, and the d shells of Ga to Br and In to I, are correlated in these valence bases with no counterpoise correction, which overbinds their saddles and complexes (by up to 26 kJ/mol, or 39%, in a few tests in MP2).", "thermal_terms": "Ideal gases at 1 bar, of rigid rotors with unscaled harmonic vibrations, each in one conformer. The entropy of modes under about 100 cm⁻¹ is damped by Grimme's formula. All the methods share these terms.", "rates": "Transition-state theory from the free reactants over each saddle, with Eckart's tunnelling. That is in series with their meeting, as hard spheres 5 Å across, and with the products' parting, by detailed balance with such a meeting (or for a single product, with its falling apart at kT/h). They're forward rates, in the limit of high pressure, with any complex in a steady state. An error of 10 kJ/mol changes one eightfold at 300 °C. The shared entropies' error can be tenfold too, and isn't in the spread."}, "known_errors": ["Against measurements on small molecules, ωB97M-V missed three of our five marks. Its reaction enthalpies are off by 7 kJ/mol on average (8%) in 27 cases with no transition metal, which passed, and by 20 (24%) in 14 with one, which missed. Its 16 rates of abstraction are off threefold on average, which passed. Its 12 other rates are off twentyfold, and their changes between like cases by 106%, which missed. The worst are its only two of transition metals: Ti(NMe2)4 with NH3 is ten million times too slow, for no known reason, and Fe(CO)4 with H2, which changes spin, 20,000 times too fast. Its 20 activation energies are off by 7 kJ/mol (42%), which missed. In that order CCSD(T), which lacks that Ti case, is off by 6%, 16%, elevenfold, eightfold and 21%. Four more cases have no calculated rate. Nearly all the rates are of silanes and germanes, and none is of Mo, W, Ru, Rh or Ir, nor of an exchange between centres, a silylation, an addition to an oxo or a transfer of O.", "In 47 random cases with a rate, most of them small, a separate search from other random starts gave one over ten times higher in 1 (2%), by 300,000 times, and over ten times lower in 2.", "DFT refines only the potential's lowest saddle for a stage, unless that fails. "], "molecules": {"Mo(CH3)2F4": {"spin": "singlet", "reacting_bonds": ["Mo–F 1.87 Å, order 0.94"], "charges_e": ["Mo +0.97"], "dipole_D": 1.78, "symmetry_number": 2}, "Al(CH3)3": {"spin": "singlet", "reacting_bonds": ["Al–C 1.96 Å, order 1.05"], "dipole_D": 0.01, "symmetry_number": 6}, "Mo(CH3)3F3": {"spin": "singlet", "reacting_bonds": ["Mo–C 2.16 Å, order 1.05"], "charges_e": ["Mo +0.91"], "dipole_D": 2.91, "symmetry_number": 1}, "Al(CH3)2F": {"spin": "singlet", "reacting_bonds": ["Al–F 1.67 Å, order 1.06"], "charges_e": ["Al +0.65"], "dipole_D": 1.97, "symmetry_number": 2}}, "reaction_enthalpy_at_298_K_kJ_mol": {"ωB97M-V": -72.4, "PW6B95-D3(BJ)": -69.6, "PBE0-D3(BJ)": -66.3, "r²SCAN-D4": -53.1, "CCSD(T)": -82.4, "range": "29.3 kJ/mol, 43% of their mean size", "signs": "agree"}, "of_which_zero_point_kJ_mol": 5.7, "reaction_entropy_at_298_K_J_mol_K": 2.7, "ωB97M-V_reaction_free_energy_at_1_bar_kJ_mol": {"100 °C": -73.8, "200 °C": -74.6, "300 °C": -75.4, "400 °C": -76.2}, "paths": [{"whole_spin": "singlet", "tries": 176, "path": "The lowest found. A lower one may exist.", "stages": [{"saddle_between": "the reactants' complex and the products' complex, by descents on the potential, whose saddle is like this one", "enthalpy_over_the_free_reactants_at_298_K_kJ_mol": {"ωB97M-V": -33.7, "PW6B95-D3(BJ)": -41.5, "PBE0-D3(BJ)": -29.3, "r²SCAN-D4": -38.6, "range": "12.2 kJ/mol, 34% of their mean size", "signs": "agree"}, "of_which_zero_point_kJ_mol": 10.7, "entropy_at_298_K_J_mol_K": -207.3, "parting": ["Mo–F 2.01 Å, order 0.48", "Al–C 2.02 Å, order 0.85"], "forming": ["Mo–C 3.14 Å, order 0.23", "Al–F 1.89 Å, order 0.41"], "charge_on_the_first_reactants_atoms_e": 0.21, "structure_Å": "Mo 0.00 0.00 0.00; C 0.54 -0.15 -2.06; H 1.59 -0.49 -2.03; H -0.07 -0.84 -2.64; H 0.48 0.87 -2.47; C 0.35 -2.06 -0.31; H -0.15 -2.46 -1.20; H 1.43 -2.21 -0.34; H -0.05 -2.51 0.61; F -1.48 -0.17 1.05; F 1.06 -0.49 1.43; F -1.16 1.41 -0.84; F 1.23 1.34 -0.10; Al -2.69 0.71 -1.69; C -2.46 -1.28 -1.48; H -3.53 -1.41 -1.73; H -1.91 -1.80 -2.29; H -2.34 -1.84 -0.54; C -4.15 1.40 -0.57; H -4.16 2.51 -0.55; H -4.08 1.05 0.47; H -5.13 1.09 -0.96; C -2.49 1.26 -3.56; H -1.62 0.81 -4.07; H -3.39 0.97 -4.14; H -2.40 2.36 -3.66"}], "lowest_complexes_found": [{"what": "the products' complex", "enthalpy_over_the_free_reactants_at_298_K_kJ_mol": {"ωB97M-V": -220.1, "PW6B95-D3(BJ)": -208.6, "PBE0-D3(BJ)": -195.0, "r²SCAN-D4": -191.5, "range": "28.6 kJ/mol, 14% of their mean size", "signs": "agree"}, "entropy_at_298_K_J_mol_K": -201.1, "parting": ["Mo–F 2.20 Å, order 0.31", "Al–C 5.27 Å, order 0.00"], "forming": ["Mo–C 2.16 Å, order 1.05", "Al–F 1.80 Å, order 0.58"], "other_bonds_between_the_two": ["F–Al 1.80 Å, order 0.58"], "charge_on_the_first_reactants_atoms_e": 0.01}, {"what": "the reactants' complex", "enthalpy_over_the_free_reactants_at_298_K_kJ_mol": {"ωB97M-V": -61.1, "PW6B95-D3(BJ)": -62.7, "PBE0-D3(BJ)": -56.6, "r²SCAN-D4": -58.1, "range": "6.1 kJ/mol, 10% of their mean size", "signs": "agree"}, "entropy_at_298_K_J_mol_K": -164.1, "parting": ["Mo–F 2.02 Å, order 0.51", "Al–C 1.98 Å, order 1.02"], "forming": ["Mo–C 3.90 Å, order 0.00", "Al–F 1.94 Å, order 0.32"], "charge_on_the_first_reactants_atoms_e": 0.3}]}], "rates": {"°C": [100, 200, 300, 400], "log10_rate_constant_cm3_per_molecule_and_s": {"ωB97M-V": [-12.5, -13.2, -13.7, -13.9], "PW6B95-D3(BJ)": [-11.4, -12.4, -12.9, -13.3], "PBE0-D3(BJ)": [-13.1, -13.7, -14.1, -14.3], "r²SCAN-D4": [-11.8, -12.7, -13.2, -13.6], "range": [1.7, 1.3, 1.2, 1.0]}, "ωB97M-V_log10_chance_per_collision": [-3.0, -3.8, -4.2, -4.5], "ωB97M-V_limited_at_300_°C_by": "a saddle", "ωB97M-V_tunnelling_factor_at_the_highest_saddle": [1.0, 1.0, 1.0, 1.0]}, "doubts": ["Some of these results are doubtful; see the notes after them."], "notes_on_the_results": {"doubts": ["DFT didn't confirm the potential's lowest saddle for a stage of the singlet path, so the one given is from its next, which was up to 39 kJ/mol higher.", "Its highest saddle lies below the free reactants in electronic energy, where transition-state theory overstates the rate. No barrier was sought on the way into the complex before it.", "At 100 °C and 1 bar a complex's free energy in ωB97M-V is 71 kJ/mol under both the free reactants' and the products'. So once collisions have cooled it the pair can be held there, and the products may come far more slowly than this rate, which counts only free reactants."]}, "run_times": ["search over shapes, conformers and spins, with the learned potential OrbMol-v2, 4 runs (10 to 16 atoms): 19 to 40 s each on 4 vCPUs (AMD EPYC).", "ωB97X-D3(BJ) relaxations and vibrations, and single points in four functionals, in PySCF, 2 runs (13 to 16 atoms): 980 to 1,861 s each on 8 vCPUs (AMD EPYC).", "ωB97X-D3(BJ) relaxations and vibrations, and single points in four functionals, in PySCF, 2 runs (10 to 13 atoms): 127 to 320 s each on 4 vCPUs (AMD EPYC).", "search for a reaction's path, with the learned potential OrbMol-v2, 2 runs (26 atoms): 910 to 926 s each on 16 vCPUs (Intel Xeon).", "ωB97X-D3(BJ) saddle search and vibrations, and single points in four functionals, in PySCF (26 atoms): 4,091 s on 16 vCPUs (AMD EPYC).", "ωB97X-D3(BJ) relaxation of a complex, its vibrations, and single points in four functionals, in PySCF, 2 runs (26 atoms): 2,317 to 2,567 s each on 16 vCPUs (AMD EPYC).", "CCSD(T) in a triple-zeta basis, and MP2 in that and a quadruple-zeta one, in PySCF (13 atoms): 3,465 s on 16 vCPUs (Intel Xeon).", "CCSD(T) in a triple-zeta basis, and MP2 in that and a quadruple-zeta one, in PySCF, 2 runs (10 to 13 atoms): 176 to 398 s each on 8 vCPUs (AMD EPYC).", "CCSD(T) in a triple-zeta basis, and MP2 in that and a quadruple-zeta one, in PySCF (16 atoms): 3,141 s on 32 vCPUs (Intel Xeon)."]}